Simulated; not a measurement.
{"formula": "La4NiAl12", "space_group": "Im-3m", "property": "orbital make-up of the electronic states", "method": {"name": "r²SCAN, with Löwdin's projections of the states", "program": "our DFT code", "known_error": "In our tests on 61 crystals, our DFT code and VASP agreed within 0.05 eV on a centre and 1 point on a share nine times in ten, but another choice of orbitals often changes a share by 10 to 60% of itself, and typically moves a centre by 0.1 eV, or by 0.3 for an early metal's d and 0.7 for a metal's p."}, "notes": ["Our DFT code projects the states on free atoms' orbitals, made orthogonal by Löwdin's method, and our own script averages over energy, so counts and shares are approximate.", "A shell's centre is the mean energy of the middle 80% of its filled states, over all its element's atoms, and its marks are the means around their 10% and 90% points. Its count includes its share of the bonds, so a formally empty shell has one too.", "Energies are from the Fermi level, and states are counted down to −12 eV, or −17 for La 5d and Al 3p. A shell may have gaps between its marks, so its centre is a mean and needn't be a level. Weight in a distant band can pull a mark far out, and the centre too.", "Densities of states are of both spins, and are converged to about 5%, except beside narrow peaks and in dips. Those at the Fermi level are averaged over about 0.1 eV, so beside a steep edge they take in its tail.", "The rest of the states lies in shells that aren't named, such as most elements' outer s, or in no orbital, as between the atoms. Most metals' empty p shells aren't projected on, so their neighbours' counts and shares take in part of that weight.", "The d shell of La is wide enough to take in part of the neighbours' states, so its weight in the filled states and at the Fermi level can be too high.", "The f shell of La is empty in the free atom, so its count is mixed in from other states, and its weight in the filled states and at the Fermi level depends much on the projection."], "values": {"filled_shells": {"La 5d": {"electrons_per_atom": 2.8, "centre_eV": -2.37, "lower_mark_eV": -5.5, "upper_mark_eV": -0.6}, "La 4f": {"electrons_per_atom": 0.1, "centre_eV": -1.44, "lower_mark_eV": -4.0, "upper_mark_eV": -0.2}, "Ni 3d": {"electrons_per_atom": 8.9, "centre_eV": -2.18, "lower_mark_eV": -3.0, "upper_mark_eV": -1.3}, "Al 3p": {"electrons_per_atom": 2.0, "centre_eV": -2.94, "lower_mark_eV": -8.9, "upper_mark_eV": -0.8}}, "states_at_the_fermi_level_per_eV_per_atom": 0.28, "mean_states_per_eV_per_atom_in_ranges_from_the_fermi_level": {"−1.5 to 0 eV": 0.48, "−0.3 to 0 eV": 0.25, "0 to 0.3 eV": 0.32, "0 to 1.5 eV": 0.47}, "shares_at_the_fermi_level_percent": {"Al 3p": 40, "La 5d": 33, "La 4f": 6, "Ni 3d": 5, "the rest": 16}, "states_at_the_fermi_level_per_eV_per_atom_of_its_element": {"La 5d": 0.38, "La 4f": 0.076, "Ni 3d": 0.21, "Al 3p": 0.16}}, "structure": {"cell": {"a": 8.888}, "sites": [["La", "8c", 0.25, 0.25, 0.25], ["Ni", "2a", 0, 0, 0], ["Al", "12d", 0.25, 0, 0.5], ["Al", "12e", 0.285, 0, 0]], "relaxed_in": "r²SCAN", "starting_structure": "a guess, made by putting other elements into a known structure and scaling its cell"}, "ground_state": {"method": "r²SCAN", "program": "our DFT code", "energy_above_hull_meV_per_atom": 114, "magnetic_order": "none"}, "notes_on_the_results": {"notes": ["Within 1.5 eV of the Fermi level the density of states, per eV and atom and averaged over about 0.1 eV, is highest (0.93) at the lower end of that range. Within 1.5 eV of the Fermi level it is lowest (0.24) at −0.15 eV."]}, "run_times": {"this_property": ["Our DFT code, r²SCAN single point with density of states (17 atoms, 6×6×6 k-mesh, 11×11×11 k-mesh for the density of states): 14 s on 16 vCPUs (AMD EPYC)."]}}